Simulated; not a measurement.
{"series": "Mo clusters on bare C54-TiSi₂(001)", "what_changes": "the number of atoms", "about": "These values are gathered from the members' own records, and the series may have further members that aren't given here. A pair of members is compared in the methods that have both. The methods disagree on it if two put it in opposite orders, each by more than any stated margin, and it's otherwise too close to tell if one is within that margin. Signs are counted likewise. A percentage is null where the mean size is within the margin. Agreement between methods doesn't show that they're right.", "quantities": [{"quantity": "binding of the last atom, against a lone adatom, in eV", "methods_and_checks": ["Slab DFT in our DFT code, on the lowest flat and heaped clusters that a search with learned potentials and DFT found. Each semilocal method relaxed those, and any hybrid's or VASP's values are single points. A positive binding is a gain. One that breaks or much stretches a bond of the slab counts as reacted, and is used only where no other was found, or where most clusters react. A cluster is heaped if an atom sits on top of others, or stands over 1.2 Å above one and clearly further from the slab, so an upright one counts. Any other is called flat, and can be tilted, puckered or even three-dimensional. Either may be a saddle. This method missed our own marks against measurements. In r²SCAN+rVV10, dimers' binding on metals had a median error of 47% (0.09 eV; always guessing the measured median gives 34%), too strong in 6 of 14, with the right sign in 10 of 11 changes over 0.1 eV. Lone atoms' binding, nearly all on metals, had a median error of 26% (0.53 eV; always guessing the measured median gives 15%), too strong in 21 of 26, with the right sign in 48 of 62 changes over 0.1 eV. Whether the flat cluster of six is the lower gave the observed wetting in 50 of 59 pairs, and wrongly said 'wets' in 9 and 'does not wet' in 0, while guessing that metals alone are wetted gets 50. No nitride, silica or passivated face was among these. The search can miss a form's lowest cluster, and the slab, its mesh or a sheet's cell can be too small. A search of twice the effort from another seed, on 25 random pairs whose surface mostly stays intact, ended over 0.1 eV lower for 8 of 129 structures and as much higher for 1 (by at most 1.2 eV, or 11% of that one's binding against free atoms). It found 6 forms that the first hadn't, and missed 3. With a denser mesh (and a metal one layer thicker) or a wider sheet, the binding per atom of 12 clusters of four against free atoms moved by at most 0.09 eV (2%). Heaped less flat moved by at most 0.11 eV (10% of its mean size), but for one case whose new search missed the lowest heap, by 2.0 eV."], "members": [{"member": "2 atoms", "note": "A reacted structure lies 2.8 eV lower in r²SCAN+rVV10. Its own record lists doubts.", "r²SCAN+rVV10": 0.78, "RPBE": 0.71, "PBEsol": 0.84}, {"member": "3 atoms", "note": "A reacted structure lies 2.4 eV lower in r²SCAN+rVV10. Its own record lists doubts.", "r²SCAN+rVV10": 0.87, "RPBE": 0.89, "PBEsol": 0.93}, {"member": "4 atoms", "note": "A reacted structure lies 1.3 eV lower in r²SCAN+rVV10. Its own record lists doubts.", "r²SCAN+rVV10": 1.79, "RPBE": 1.54, "PBEsol": 1.76}, {"member": "5 atoms", "note": "A reacted structure lies 1.4 eV lower in r²SCAN+rVV10. Its own record lists doubts.", "r²SCAN+rVV10": 0.78, "RPBE": 0.81, "PBEsol": 0.89}, {"member": "6 atoms", "note": "A reacted structure lies 2.6 eV lower in r²SCAN+rVV10. Its own record lists doubts.", "r²SCAN+rVV10": 0.7, "RPBE": 0.62, "PBEsol": 0.72}], "agreement": {"margin": 0.05, "all methods": {"on_each_member's_sign": {"agree": 5, "disagree": 0}, "on_each_pair's_order": {"agree": 8, "disagree": 0, "too_close_to_tell": 2}}, "RPBE against r²SCAN+rVV10": {"on_each_member's_sign": {"agree": 5, "disagree": 0}, "on_each_pair's_order": {"agree": 9, "disagree": 0, "too_close_to_tell": 1}, "mean_difference": -0.07, "mean_absolute_difference_as_percent_of_the_mean_size": 9.1, "mean_absolute_difference_in_changes_between_members_as_percent_of_their_mean_size": 29.1}, "PBEsol against r²SCAN+rVV10": {"on_each_member's_sign": {"agree": 5, "disagree": 0}, "on_each_pair's_order": {"agree": 8, "disagree": 0, "too_close_to_tell": 2}, "mean_difference": 0.044, "mean_absolute_difference_as_percent_of_the_mean_size": 5.7, "mean_absolute_difference_in_changes_between_members_as_percent_of_their_mean_size": 14.1}}}, {"quantity": "energy per atom over the bulk metal, in eV", "methods_and_checks": ["Slab DFT in our DFT code, on the lowest flat and heaped clusters that a search with learned potentials and DFT found. Each semilocal method relaxed those, and any hybrid's or VASP's values are single points. A positive binding is a gain. One that breaks or much stretches a bond of the slab counts as reacted, and is used only where no other was found, or where most clusters react. A cluster is heaped if an atom sits on top of others, or stands over 1.2 Å above one and clearly further from the slab, so an upright one counts. Any other is called flat, and can be tilted, puckered or even three-dimensional. Either may be a saddle. This method missed our own marks against measurements. In r²SCAN+rVV10, dimers' binding on metals had a median error of 47% (0.09 eV; always guessing the measured median gives 34%), too strong in 6 of 14, with the right sign in 10 of 11 changes over 0.1 eV. Lone atoms' binding, nearly all on metals, had a median error of 26% (0.53 eV; always guessing the measured median gives 15%), too strong in 21 of 26, with the right sign in 48 of 62 changes over 0.1 eV. Whether the flat cluster of six is the lower gave the observed wetting in 50 of 59 pairs, and wrongly said 'wets' in 9 and 'does not wet' in 0, while guessing that metals alone are wetted gets 50. No nitride, silica or passivated face was among these. The search can miss a form's lowest cluster, and the slab, its mesh or a sheet's cell can be too small. A search of twice the effort from another seed, on 25 random pairs whose surface mostly stays intact, ended over 0.1 eV lower for 8 of 129 structures and as much higher for 1 (by at most 1.2 eV, or 11% of that one's binding against free atoms). It found 6 forms that the first hadn't, and missed 3. With a denser mesh (and a metal one layer thicker) or a wider sheet, the binding per atom of 12 clusters of four against free atoms moved by at most 0.09 eV (2%). Heaped less flat moved by at most 0.11 eV (10% of its mean size), but for one case whose new search missed the lowest heap, by 2.0 eV."], "members": [{"member": "2 atoms", "note": "A reacted structure lies 2.8 eV lower in r²SCAN+rVV10. Its own record lists doubts.", "r²SCAN+rVV10": 1.73, "RPBE": 1.49, "PBEsol": 1.67}, {"member": "3 atoms", "note": "A reacted structure lies 2.4 eV lower in r²SCAN+rVV10. Its own record lists doubts.", "r²SCAN+rVV10": 1.57, "RPBE": 1.31, "PBEsol": 1.5}, {"member": "4 atoms", "note": "A reacted structure lies 1.3 eV lower in r²SCAN+rVV10. Its own record lists doubts.", "r²SCAN+rVV10": 1.26, "RPBE": 1.06, "PBEsol": 1.21}, {"member": "5 atoms", "note": "A reacted structure lies 1.4 eV lower in r²SCAN+rVV10. Its own record lists doubts.", "r²SCAN+rVV10": 1.27, "RPBE": 1.06, "PBEsol": 1.21}, {"member": "6 atoms", "note": "A reacted structure lies 2.6 eV lower in r²SCAN+rVV10. Its own record lists doubts.", "r²SCAN+rVV10": 1.3, "RPBE": 1.08, "PBEsol": 1.24}], "agreement": {"margin": 0.04, "all methods": {"on_each_member's_sign": {"agree": 5, "disagree": 0}, "on_each_pair's_order": {"agree": 7, "disagree": 0, "too_close_to_tell": 3}}, "RPBE against r²SCAN+rVV10": {"on_each_member's_sign": {"agree": 5, "disagree": 0}, "on_each_pair's_order": {"agree": 7, "disagree": 0, "too_close_to_tell": 3}, "mean_difference": -0.226, "mean_absolute_difference_as_percent_of_the_mean_size": 15.8, "mean_absolute_difference_in_changes_between_members_as_percent_of_their_mean_size": 12.1}, "PBEsol against r²SCAN+rVV10": {"on_each_member's_sign": {"agree": 5, "disagree": 0}, "on_each_pair's_order": {"agree": 7, "disagree": 0, "too_close_to_tell": 3}, "mean_difference": -0.06, "mean_absolute_difference_as_percent_of_the_mean_size": 4.2, "mean_absolute_difference_in_changes_between_members_as_percent_of_their_mean_size": 3.2}}}, {"quantity": "heaped less flat, for the whole cluster (positive if flat is lower), in eV", "methods_and_checks": ["Slab DFT in our DFT code, on the lowest flat and heaped clusters that a search with learned potentials and DFT found. Each semilocal method relaxed those, and any hybrid's or VASP's values are single points. A positive binding is a gain. One that breaks or much stretches a bond of the slab counts as reacted, and is used only where no other was found, or where most clusters react. A cluster is heaped if an atom sits on top of others, or stands over 1.2 Å above one and clearly further from the slab, so an upright one counts. Any other is called flat, and can be tilted, puckered or even three-dimensional. Either may be a saddle. This method missed our own marks against measurements. In r²SCAN+rVV10, dimers' binding on metals had a median error of 47% (0.09 eV; always guessing the measured median gives 34%), too strong in 6 of 14, with the right sign in 10 of 11 changes over 0.1 eV. Lone atoms' binding, nearly all on metals, had a median error of 26% (0.53 eV; always guessing the measured median gives 15%), too strong in 21 of 26, with the right sign in 48 of 62 changes over 0.1 eV. Whether the flat cluster of six is the lower gave the observed wetting in 50 of 59 pairs, and wrongly said 'wets' in 9 and 'does not wet' in 0, while guessing that metals alone are wetted gets 50. No nitride, silica or passivated face was among these. The search can miss a form's lowest cluster, and the slab, its mesh or a sheet's cell can be too small. A search of twice the effort from another seed, on 25 random pairs whose surface mostly stays intact, ended over 0.1 eV lower for 8 of 129 structures and as much higher for 1 (by at most 1.2 eV, or 11% of that one's binding against free atoms). It found 6 forms that the first hadn't, and missed 3. With a denser mesh (and a metal one layer thicker) or a wider sheet, the binding per atom of 12 clusters of four against free atoms moved by at most 0.09 eV (2%). Heaped less flat moved by at most 0.11 eV (10% of its mean size), but for one case whose new search missed the lowest heap, by 2.0 eV."], "members": [{"member": "4 atoms", "note": "A reacted structure lies 1.3 eV lower in r²SCAN+rVV10. Its own record lists doubts.", "r²SCAN+rVV10": 2.31, "RPBE": 1.95, "PBEsol": 2.24}, {"member": "5 atoms", "note": "A reacted structure lies 1.4 eV lower in r²SCAN+rVV10. Its own record lists doubts.", "r²SCAN+rVV10": -0.14, "RPBE": -0.39, "PBEsol": -0.29}, {"member": "6 atoms", "note": "A reacted structure lies 2.6 eV lower in r²SCAN+rVV10. Its own record lists doubts.", "r²SCAN+rVV10": -0.13, "RPBE": -0.21, "PBEsol": -0.12}], "agreement": {"margin": 0.05, "all methods": {"on_each_member's_sign": {"agree": 3, "disagree": 0}, "on_each_pair's_order": {"agree": 2, "disagree": 0, "too_close_to_tell": 1}}, "RPBE against r²SCAN+rVV10": {"on_each_member's_sign": {"agree": 3, "disagree": 0}, "on_each_pair's_order": {"agree": 2, "disagree": 0, "too_close_to_tell": 1}, "mean_difference": -0.23, "mean_absolute_difference_as_percent_of_the_mean_size": 26.7, "mean_absolute_difference_in_changes_between_members_as_percent_of_their_mean_size": 11.4}, "PBEsol against r²SCAN+rVV10": {"on_each_member's_sign": {"agree": 3, "disagree": 0}, "on_each_pair's_order": {"agree": 2, "disagree": 0, "too_close_to_tell": 1}, "mean_difference": -0.07, "mean_absolute_difference_as_percent_of_the_mean_size": 8.9, "mean_absolute_difference_in_changes_between_members_as_percent_of_their_mean_size": 6.5}}}]}